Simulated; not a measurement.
{"formula": "K2TiAt6", "space_group": "Fm-3m", "property": "orbital make-up of the electronic states", "method": {"name": "r²SCAN+rVV10, with Löwdin's projections of the states", "program": "our DFT code", "known_error": "In our tests on 61 crystals, our DFT code and VASP agreed within 0.05 eV on a centre and 1 point on a share nine times in ten, but another choice of orbitals often changes a share by 10 to 60% of itself, and typically moves a centre by 0.1 eV, or by 0.3 for an early metal's d and 0.7 for a metal's p."}, "notes": ["Our DFT code projects the states on free atoms' orbitals, made orthogonal by Löwdin's method, and our own script averages over energy, so counts and shares are approximate.", "A shell's centre is the mean energy of the middle 80% of its filled states, over all its element's atoms, and its marks are the means around their 10% and 90% points. Its count includes its share of the bonds, so a formally empty shell has one too.", "Energies are from the valence-band top, and states are counted down to −17 eV. A shell may have gaps between its marks, so its centre is a mean and needn't be a level. Weight in a distant band can pull a mark far out, and the centre too.", "The shares of the highest filled and the lowest empty state are means over any states that are degenerate with them. Those within 0.3 eV can differ, since a flatter band nearby can outweigh that state.", "The rest of the states lies in shells that aren't named, such as most elements' outer s, or in no orbital, as between the atoms. Most metals' empty p shells aren't projected on, so their neighbours' counts and shares take in part of that weight.", "These states are calculated without spin–orbit coupling, which would split At 6p, and could mix or swap the make-up of the band edges.", "The remaining notes are on the crystal's structure and ground state.", "Nearly all the compounds of At from which the hull is built are copies of like elements' compounds, so a missing competing phase is likelier than usual.", "Spin–orbit coupling, left out unless a result names it, is strong in At. In our r²SCAN tests it raised four astatides' formation energies by 0.2 eV per At atom, lowered KAtF₄'s by as much, and narrowed the astatides' gaps by up to 0.9 eV.", "The ground state's two gaps alone don't show whether spin–orbit coupling has inverted the bands.", "With spin–orbit coupling a gap in r²SCAN+rVV10 is usually too narrow, unless the bands are inverted, so it needn't be nearer the real one than the gap without."], "caution": "The crystal's structure or ground state is in some doubt; see the notes after the results.", "structure": {"cell": {"a": 11.522}, "sites": [["K", "8c", 0.25, 0.25, 0.25], ["Ti", "4a", 0, 0, 0], ["At", "24e", 0.2472, 0, 0]], "relaxed_in": "r²SCAN+rVV10", "starting_structure": "a guess, made by putting other elements into another crystal's structure, with its cell estimated from like compounds, by learned potentials and a fit to DFT's volumes"}, "values": {"filled_shells": {"K 3p": {"electrons_per_atom": 6.0, "centre_eV": -14.11, "lower_mark_eV": -14.2, "upper_mark_eV": -14.1}, "Ti 3d": {"electrons_per_atom": 2.6, "centre_eV": -2.42, "lower_mark_eV": -4.2, "upper_mark_eV": -1.2}, "At 6p": {"electrons_per_atom": 5.4, "centre_eV": -1.89, "lower_mark_eV": -3.3, "upper_mark_eV": -0.5}}, "shares_within_0.3_eV_of_the_valence_band_top_percent": {"At 6p": 99, "the rest": 1}, "shares_within_0.3_eV_of_the_conduction_band_bottom_percent": {"Ti 3d": 84, "At 6p": 14, "the rest": 2}, "shares_of_the_highest_filled_state_percent": {"At 6p": 100}, "shares_of_the_lowest_empty_state_percent": {"Ti 3d": 90, "At 6p": 6, "the rest": 4}}, "ground_state": {"method": "r²SCAN+rVV10", "program": "our DFT code", "energy_above_hull_meV_per_atom": 31, "magnetic_order": "none"}, "notes_on_the_results": {"notes": ["The highest energy at which K 3p holds most of the states is −14.05 eV, and the next band begins 9.45 eV above that.", "The remaining notes are on the crystal's structure and ground state.", "At its size, the gap in r²SCAN+rVV10 is typically 20 to 40% too narrow, by our tests, and can be under half the real one."]}, "run_times": {"this_property": ["Our DFT code, r²SCAN+rVV10 single point with density of states (9 atoms, 5×5×5 k-mesh, 9×9×9 k-mesh for the density of states): 27 s on 16 vCPUs (Intel Xeon)."]}}